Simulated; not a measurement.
{"formula": "La2Ir5P3", "space_group": "Ibam", "property": "orbital make-up of the electronic states", "method": {"name": "r²SCAN, with Löwdin's projections of the states", "program": "our DFT code", "known_error": "In our tests on 61 crystals, our DFT code and VASP agreed within 0.05 eV on a centre and 1 point on a share nine times in ten, but another choice of orbitals often changes a share by 10 to 60% of itself, and typically moves a centre by 0.1 eV, or by 0.3 for an early metal's d and 0.7 for a metal's p."}, "notes": ["Our DFT code projects the states on free atoms' orbitals, made orthogonal by Löwdin's method, and our own script averages over energy, so counts and shares are approximate.", "A shell's centre is the mean energy of the middle 80% of its filled states, over all its element's atoms, and its marks are the means around their 10% and 90% points. Its count includes its share of the bonds, so a formally empty shell has one too.", "Energies are from the Fermi level, and states are counted down to −12 eV, or −17 for La 5d and P 3p. A shell may have gaps between its marks, so its centre is a mean and needn't be a level. Weight in a distant band can pull a mark far out, and the centre too.", "Densities of states are of both spins, and are converged to about 5%, except beside narrow peaks and in dips. Those at the Fermi level are averaged over about 0.1 eV, so beside a steep edge they take in its tail.", "The rest of the states lies in shells that aren't named, such as most elements' outer s, or in no orbital, as between the atoms. Most metals' empty p shells aren't projected on, so their neighbours' counts and shares take in part of that weight.", "The d shell of La is wide enough to take in part of the neighbours' states, so its weight in the filled states and at the Fermi level can be too high.", "The f shell of La is empty in the free atom, so its count is mixed in from other states, and its weight in the filled states and at the Fermi level depends much on the projection.", "These states are calculated without spin–orbit coupling, which would split Ir 5d."], "structure": {"cell": {"a": 9.498, "b": 12.696, "c": 5.783}, "sites": [["La", "8j", 0.2337, 0.3705, 0], ["Ir", "4a", 0, 0, 0.25], ["Ir", "8g", 0, 0.2165, 0.25], ["Ir", "8j", 0.114, 0.6204, 0], ["P", "4b", 0.5, 0, 0.25], ["P", "8j", 0.1398, 0.1127, 0]], "relaxed_in": "r²SCAN", "starting_structure": "a guess, made by putting other elements into another crystal's structure, and relaxing or resizing it with learned potentials"}, "values": {"filled_shells": {"La 5d": {"electrons_per_atom": 2.3, "centre_eV": -3.17, "lower_mark_eV": -8.8, "upper_mark_eV": -0.4}, "La 4f": {"electrons_per_atom": 0.2, "centre_eV": -2.07, "lower_mark_eV": -5.4, "upper_mark_eV": -0.2}, "Ir 5d": {"electrons_per_atom": 7.9, "centre_eV": -3.21, "lower_mark_eV": -5.9, "upper_mark_eV": -1.0}, "P 3p": {"electrons_per_atom": 3.4, "centre_eV": -5.33, "lower_mark_eV": -7.5, "upper_mark_eV": -1.4}}, "states_at_the_fermi_level_per_eV_per_atom": 0.58, "mean_states_per_eV_per_atom_in_ranges_from_the_fermi_level": {"−1.5 to 0 eV": 0.68, "−0.3 to 0 eV": 0.7, "0 to 0.3 eV": 0.47, "0 to 1.5 eV": 0.48}, "shares_at_the_fermi_level_percent": {"Ir 5d": 45, "La 5d": 20, "P 3p": 18, "La 4f": 3, "the rest": 15}, "states_at_the_fermi_level_per_eV_per_atom_of_its_element": {"La 5d": 0.56, "La 4f": 0.091, "Ir 5d": 0.51, "P 3p": 0.34}}, "ground_state": {"method": "r²SCAN", "program": "our DFT code", "energy_above_hull_meV_per_atom": 20, "magnetic_order": "none"}, "notes_on_the_results": {"notes": ["Within 1.5 eV of the Fermi level the density of states, per eV and atom and averaged over about 0.1 eV, is highest (0.78) at −0.25 eV. Within 1.5 eV of the Fermi level it is lowest (0.33) at +0.55 eV."]}, "run_times": {"this_property": ["Our DFT code, r²SCAN single point with density of states (20 atoms, 7×7×7 k-mesh, 13×13×13 k-mesh for the density of states): 2.3 min on 16 vCPUs (AMD EPYC)."]}}